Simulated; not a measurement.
{"reaction": "WF6 + Si(OOH)(OSiH3)3 → W(OOSi(OSiH3)3)F5 + HF", "site": "Si(OOH)(OSiH3)3 stands for a hydroperoxide. The surface is silica.", "what": "Exchange. It breaks W–F and H–O, and makes W–O and H–F.", "about": "In area-selective deposition, unwanted growth often starts at a few sites or flaws of the surface that should stay bare. This is one first reaction at such a site, of a precursor, a fragment of one, an inhibitor, a co-reactant or a by-product. The second reactant is a small molecule that stands for one site of a surface, and its other groups only cap the bonds that would go on into the solid. It's free in the gas, so it lacks the solid's stiffness, crowding and neighbouring sites, and a cap that bends round and binds can set a value or a trend. Each molecule is taken as a monomer, though some dimerise, as many of Al's do. The entropies and rates are those of two free molecules, so they don't give a chance of sticking to a surface. The reaction was listed by rule, so the same pair may react faster in another way, and its molecules may never have been made. A complex may be held by a cap, and needn't be the lowest. Formulas show which atoms were joined at the start, and no multiple bonds.", "method": {"program": "PySCF 2.15.1, in Gaussian basis sets with density fitting. Elements beyond Kr have scalar-relativistic core potentials, and lighter ones no relativity.", "search": "The learned potential OrbMol-v2 searched each molecule's shapes, conformers and spins. It sought the path from random guesses with the bonds half made, and by drawing the free molecules together, and followed each saddle down on both sides. Isomers of one complex are taken to interconvert freely.", "structures": "The lowest few forms of each molecule and the lowest path's saddles were relaxed in ωB97X-D3(BJ), in def2-TZVP with def2-SVP on C and H. So were that path's intermediates, and the reactants' complex and the deepest one where the potential binds them by over 34 kJ/mol, in one whole spin. That functional also gave the harmonic vibrations (by finite differences), the dipoles, the Mayer bond orders and the Hirshfeld charges, whose free atoms are spherical, spin-restricted Hartree–Fock ones.", "energies": "Single points on those structures in def2-TZVPD, with no counterpoise correction. ωB97M-V is the main method, and each molecule has the spin that is lowest in it. Open shells are unrestricted, and so is a singlet saddle, pair's complex or molecule with a partly filled d shell, where ωB97X-D3(BJ) finds that lower. Those states were tested for stability only in that functional, from which the others start. The d⁰ molecules of Cr, Ru and Os were tested too, unless a doubt says otherwise, but are taken as open shells only where all four functionals prefer that by 8 kJ/mol or more, since exact exchange favours it. Other singlet molecules are restricted and untested. r²SCAN has no exact exchange, and usually puts barriers too low. Spin–orbit coupling is left out, but for the levels of free O, OH and halogen atoms, which are from separate first-order PBE0 runs in our DFT code.", "thermal_terms": "Ideal gases at 1 bar, of rigid rotors with unscaled harmonic vibrations, each in one conformer. The entropy of modes under about 100 cm⁻¹ is damped by Grimme's formula. All the methods share these terms.", "rates": "Transition-state theory from the free reactants over each saddle, with Eckart's tunnelling. That is in series with their meeting, as hard spheres 5 Å across, and with the products' parting, by detailed balance with such a meeting (or for a single product, with its falling apart at kT/h). They're forward rates, in the limit of high pressure, with any complex in a steady state. An error of 10 kJ/mol changes one eightfold at 300 °C. The shared entropies' error can be tenfold too, and isn't in the spread."}, "known_errors": ["Against measurements on small molecules, ωB97M-V missed three of our five marks. Its reaction enthalpies are off by 7 kJ/mol on average (8%) in 27 cases with no transition metal, which passed, and by 20 (24%) in 14 with one, which missed. Its 16 rates of abstraction are off threefold on average, which passed. Its 12 other rates are off twentyfold, and their changes between like cases by 106%, which missed. The worst are its only two of transition metals: Ti(NMe2)4 with NH3 is ten million times too slow, for no known reason, and Fe(CO)4 with H2, which changes spin, 20,000 times too fast. Its 20 activation energies are off by 7 kJ/mol (42%), which missed. In that order CCSD(T), which lacks that Ti case, is off by 6%, 16%, elevenfold, eightfold and 21%. Four more cases have no calculated rate. Nearly all the rates are of silanes and germanes, and none is of Mo, W, Ru, Rh or Ir, nor of an exchange between centres, a silylation, an addition to an oxo or a transfer of O.", "In 47 random cases with a rate, most of them small, a separate search from other random starts gave one over ten times higher in 1 (2%), by 300,000 times, and over ten times lower in 2.", "DFT refines only the potential's lowest saddle for a stage, unless that fails. ", "No site's model was checked against a measurement on a surface. So a small difference between two sites may be chance."], "molecules": {"WF6": {"spin": "singlet", "reacting_bonds": ["W–F 1.84 Å, order 1.09"], "charges_e": ["W +0.99"], "dipole_D": 0.0, "symmetry_number": 24}, "Si(OOH)(OSiH3)3": {"spin": "singlet", "reacting_bonds": ["H–O 0.97 Å, order 0.96"], "dipole_D": 1.13, "symmetry_number": 1}, "W(OOSi(OSiH3)3)F5": {"search": "This form is from a further search, which drew its ligands' loose donor atoms to the metal. It's 23 kJ/mol under the first search's in ωB97M-V, from which the path was sought.", "spin": "singlet", "reacting_bonds": ["W–O 1.94 Å, order 0.97"], "charges_e": ["W +0.90"], "dipole_D": 4.42, "symmetry_number": 1}, "HF": {"spin": "singlet", "reacting_bonds": ["H–F 0.93 Å, order 0.97"], "dipole_D": 1.9, "symmetry_number": 1}}, "reaction_enthalpy_at_298_K_kJ_mol": {"ωB97M-V": 7.5, "PW6B95-D3(BJ)": -3.1, "PBE0-D3(BJ)": 7.3, "r²SCAN-D4": 6.9, "range": "10.6 kJ/mol, of values near zero", "signs": "differ"}, "of_which_zero_point_kJ_mol": -6.5, "reaction_entropy_at_298_K_J_mol_K": -38.9, "ωB97M-V_reaction_free_energy_at_1_bar_kJ_mol": {"100 °C": 22.6, "200 °C": 27.1, "300 °C": 31.6, "400 °C": 36.1}, "paths": [{"whole_spin": "singlet", "tries": 176, "path": "The lowest found. A lower one may exist.", "stages": [{"saddle_between": "the reactants' complex and the products' complex, by descents on the potential, whose saddle is like this one", "imaginary_mode_cm-1": "274i", "enthalpy_over_the_free_reactants_at_298_K_kJ_mol": {"ωB97M-V": 71.8, "PW6B95-D3(BJ)": 70.1, "PBE0-D3(BJ)": 69.8, "r²SCAN-D4": 56.5, "range": "15.3 kJ/mol, 23% of their mean size", "signs": "agree"}, "of_which_zero_point_kJ_mol": -1.9, "entropy_at_298_K_J_mol_K": -188.9, "parting": ["W–F 2.24 Å, order 0.42", "H–O 1.34 Å, order 0.29"], "forming": ["W–O 2.08 Å, order 0.69", "H–F 1.05 Å, order 0.64"], "charge_on_the_first_reactants_atoms_e": 0.0, "structure_Å": "W 0.00 0.00 0.00; F 1.75 -0.13 -0.55; F 1.17 1.57 1.09; F 0.28 -0.78 1.63; F -1.78 -0.26 -0.44; F -0.09 1.39 -1.19; F 0.00 -1.69 -0.75; O -1.01 1.25 1.33; H 0.21 1.80 1.45; O -1.97 2.12 0.73; Si -3.35 1.94 1.69; O -2.97 2.27 3.22; Si -2.04 1.60 4.40; H -2.01 0.13 4.25; H -0.66 2.14 4.30; H -2.63 1.98 5.71; O -4.36 3.03 1.07; Si -4.63 4.66 1.16; H -5.60 4.94 2.24; H -5.18 5.10 -0.14; H -3.35 5.36 1.44; O -3.93 0.45 1.57; Si -4.76 -0.51 0.51; H -6.16 -0.62 0.98; H -4.73 0.09 -0.84; H -4.13 -1.85 0.51"}], "lowest_complexes_found": [{"what": "the products' complex", "enthalpy_over_the_free_reactants_at_298_K_kJ_mol": {"ωB97M-V": -8.5, "PW6B95-D3(BJ)": -17.5, "PBE0-D3(BJ)": -9.5, "r²SCAN-D4": -10.6, "range": "9.0 kJ/mol, 78% of their mean size", "signs": "agree"}, "entropy_at_298_K_J_mol_K": -167.1, "parting": ["W–F 3.98 Å, order 0.03", "H–O 3.32 Å, order 0.00"], "forming": ["W–O 1.94 Å, order 0.98", "H–F 0.94 Å, order 0.94"], "other_bonds_between_the_two": ["W–O 2.07 Å, order 0.49"], "charge_on_the_first_reactants_atoms_e": -0.18}]}], "rates": {"°C": [100, 200, 300, 400], "log10_rate_constant_cm3_per_molecule_and_s": {"ωB97M-V": [-26.5, -24.3, -22.9, -21.9], "PW6B95-D3(BJ)": [-26.2, -24.1, -22.7, -21.7], "PBE0-D3(BJ)": [-26.2, -24.1, -22.7, -21.7], "r²SCAN-D4": [-24.3, -22.6, -21.5, -20.7], "range": [2.2, 1.7, 1.4, 1.2]}, "ωB97M-V_log10_chance_per_collision": [-16.8, -14.6, -13.3, -12.3], "ωB97M-V_limited_at_300_°C_by": "a saddle", "ωB97M-V_tunnelling_factor_at_the_highest_saddle": [1.0, 1.0, 1.0, 1.0]}, "doubts": ["Some of these results are doubtful; see the notes after them."], "notes_on_the_results": {"doubts": ["In the product the new group has bent back and binds the metal again (W–O 2.09 Å, order 0.49), which lowers its enthalpy and entropy. A surface may not allow that, unless it's by a neighbouring group of the site itself."]}, "run_times": ["search over shapes, conformers and spins, with the learned potential OrbMol-v2, 4 runs (2 to 24 atoms): 12 to 376 s each on 4 vCPUs (AMD EPYC, Intel Xeon).", "ωB97X-D3(BJ) relaxations and vibrations, and single points in four functionals, in PySCF (7 atoms): 278 s on 8 vCPUs (AMD EPYC).", "ωB97X-D3(BJ) relaxations and vibrations, and single points in four functionals, in PySCF (19 atoms): 965 s on 16 vCPUs (AMD EPYC).", "ωB97X-D3(BJ) relaxations and vibrations, and single points in four functionals, in PySCF, 2 runs (24 atoms): 6,008 to 9,032 s each on 32 vCPUs (AMD EPYC, Intel Xeon).", "ωB97X-D3(BJ) relaxations and vibrations, and single points in four functionals, in PySCF (2 atoms): 10 s on 4 vCPUs (AMD EPYC).", "search for a reaction's path, with the learned potential OrbMol-v2, 2 runs (26 atoms): 629 to 1,011 s each on 16 vCPUs (AMD EPYC, Intel Xeon).", "ωB97X-D3(BJ) saddle search and vibrations, and single points in four functionals, in PySCF (26 atoms): 5,455 s on 32 vCPUs (Intel Xeon).", "ωB97X-D3(BJ) relaxation of a complex, its vibrations, and single points in four functionals, in PySCF (26 atoms): 8,595 s on 32 vCPUs (AMD EPYC).", "search for forms with a further donor on the metal, with the learned potential OrbMol-v2 (24 atoms): 97 s on 8 vCPUs (AMD EPYC)."]}